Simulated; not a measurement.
{"formula": "Ba4MgSbO8", "space_group": "Cmmm", "property": "band gap", "method": {"name": "HSE06, without phonons or spin–orbit coupling", "program": "dft", "known_error": "In our tests HSE06 and r²SCAN disagreed on which magnets are half-metals, as on Co₂MnSi and Co₂FeSi, and we have no test of one spin's gap against measurement."}, "notes": ["HSE06 exaggerates a metal's splitting of the spins, and can make a half-metal of one that really has no such gap, or no moments.", "The calculation keeps the crystal's symmetry, so it could miss a gap that needs orbitals or charges to order, or atoms to pair.", "The remaining notes are on the crystal's structure and ground state.", "r²SCAN can give a metal moments that are too large, or that the real one lacks, and can choose the wrong order."], "caution": "The crystal's structure or ground state is in some doubt; see the notes after the results.", "values": {"band_gap_eV": 0.0, "gap_of_one_spin_eV": 5.13, "sizes_of_the_largest_moments_within_atomic_spheres_μB": {"O": 0.44}}, "structure": {"cell": {"a": 5.746, "b": 13.477, "c": 5.794}, "sites": [["Ba", "4i", 0, 0.358, 0], ["Ba", "4j", 0, 0.1435, 0.5], ["Mg", "2a", 0, 0, 0], ["Sb", "2c", 0.5, 0, 0.5], ["O", "4i", 0, 0.1592, 0], ["O", "4j", 0, 0.3494, 0.5], ["O", "8o", 0.2559, 0, 0.257]], "relaxed_in": "r²SCAN", "starting_structure": "a guess, made by putting other elements into another crystal's structure, and relaxing or resizing it with learned potentials"}, "ground_state": {"method": "r²SCAN", "program": "dft", "energy_above_hull_meV_per_atom": 0, "band_gap_eV": 0.0, "band_gap_with_spin_orbit_eV": 0.0, "magnetic_order": "ferromagnetic", "kind_of_order_is_decided_in_this_method": false}, "notes_on_the_results": {"notes": ["It is a half-metal in HSE06: the majority spin has a gap of 5.13 eV, with the Fermi level about 0.8 eV above the gap's lower edge.", "In r²SCAN it is a half-metal too.", "The remaining notes are on the crystal's structure and ground state.", "The magnetic order is undecided, since the lowest states are too close to rank with confidence.", "The ground state's Fermi level lies about 0.3 eV below a gap of about 3.7 eV, with 1 hole between them for every 14 atoms. The crystal's carriers and moments are those of holes in its anions' p bands. A functional without exact exchange spreads such holes too far, and so can a hybrid on the same symmetric structure. A real crystal would probably trap them, on single anions or in bonds between two, and not be a magnetic metal."]}, "run_times": {"this_property": ["HSE06 single point with band energies (14 atoms, 72 k-points, bands at 10 k-points, spin-polarised): 55 s on 16 vCPUs (AMD EPYC)."]}}